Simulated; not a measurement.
{"material": "Im-3m Fe(110) on Im-3 IrP₃(110)", "family": "metals on semiconductors and insulators", "design": {"substrate": "IrP3", "film": "Fe", "fit": 1}, "method": "One abrupt interface between two stoichiometric slabs in vacuum, at 0 K, with the film strained to the substrate. Indices are on the axes of each space group's standard setting. Each crystal was relaxed beforehand in r²SCAN+rVV10 in VASP. The learned potential PET-MAD ranked its faces and endings, and with D3 chose the arrangement, and but for magnetic metals and some other magnets set the film's thinning and inner displacements and each slab's far face, which DFT holds as they are. r²SCAN+rVV10 in our DFT code (PAW, 480 eV, dipole correction) relaxed up to 6 Å on each side of the interface, and the same atoms of each slab alone, for up to three pairs of endings. The values are those of the pair with the highest work of separation less the cost of its two cuts, which is the potential's less what the bare slabs gain in DFT. Band edges are those of the unstrained bulk crystals in HSE06, plus any spin–orbit shift from r²SCAN in VASP, lined up by the atoms' potentials in each slab's middle, and followed to the interface along any field there.", "check_against_measurements": {"summary": "The barriers were compared with published measurements on 249 pairs, whatever face was measured and with a pair's two barriers related by its measured gap, and were 0.45 eV off for electrons and 0.53 for holes (root mean square), with the largest misses on wide gaps. Their differences between two substrates under one metal beat predicting none, though for electrons only narrowly without the gaps of over 5 eV, but those between two metals on one substrate didn't: they were 0.44 eV off against 0.38, though 70% of those measured at 0.2 eV or more had the right sign. The works were compared with those of 62 pairs, mostly from liquid drops on ceramics or glass and then raised by 28% (the median by which the solid metals' calculated surface energies exceed their liquids' measured surface tensions), and were 0.76 J/m² too high on average, most of all on nitrides, SiC and diamond, and their differences were worse than predicting none (1.04 against 0.54 J/m²). The dipole is unchecked. Where two metals' barriers were calculated to differ by 0.65 eV or more, the measured difference was typically a third of that, so a ranking of metals is the calculation's, and may not hold in real contacts. The 25 electron barriers that were calculated at 0.6 eV or less, with 1.5 eV or more for holes, were 0.5 eV too low on average. About a fifth of the library was added after this comparison: most of its magnets, ordered alloys and semimetals, every crystal of over 24 atoms, and those with Pr, Nd or a noble gas. Eleven electron barriers with those metals, seven of them Cr's, were then 0.77 eV off, or 0.43 without Cr on BN, which was 2.2 eV too low. Three more were stopped unfinished.", "properties": {"electron barrier": {"bar": "missed, with an error in a change of substrate of 0.63 eV, against a bar of 0.40 and 1.31 for predicting no change", "least_change_taken_as_resolved": "0.65 eV"}, "hole barrier": {"bar": "missed, with an error in a change of substrate of 0.80 eV, against a bar of 0.40 and 1.71 for predicting no change", "least_change_taken_as_resolved": "0.8 eV"}}, "failed": {"a barrier's change between two metals on one substrate": "an error of 0.44 eV, against a bar of 0.40 and 0.38 for predicting no change", "work of separation": "an error in a change of 1.04 J/m², against a bar of 0.45 and 0.54 for predicting no change"}}, "known_limit": "Against measurements of liquid metals on crystals with a gap, this method's works of separation did worse than predicting no change. They are those of ideal, clean faces, and can be many times the measured ones, above all on diamond, SiC and nitrides.", "warnings": ["Nothing tests how far the two crystals would react in time, or whether this interface could be grown. Other faces, endings or oxygen contents can give very different values."], "caution": "Some of these results are doubtful; see the notes after them.", "substrate": {"formula": "IrP3", "space_group": "Im-3", "lattice_lengths_A": [8.019, 8.019, 8.019], "face": "(110)", "cells_in_the_ending": 1, "outer_planes_before_relaxing": "Ir, P₂ at 0.8 Å, P at 1.2 Å, P₂ at 2.0 Å (the cut goes through a plane of Ir₂, and leaves it partly filled, with Ir)", "on_the_relaxed_bare_face": "each element's outermost atom lies at a depth of 0.0 Å for Ir and 0.5 Å for P", "hse06_gap_eV": 0.7, "r2scan_rvv10_gap_without_spin_orbit_coupling_eV": 0.28, "spin_orbit_coupling_included": true, "bare_ionisation_energy_eV": 4.07, "bare_electron_affinity_eV": 3.37}, "film": {"formula": "Fe", "space_group": "Im-3m", "lattice_lengths_A": [2.855, 2.855, 2.855], "face": "(110)", "cells_in_the_ending": 1, "outer_planes_before_relaxing": "Fe, Fe at 2.0 Å", "note": "The lattice lengths are the unstrained crystal's, and the bare levels the strained film's.", "bare_work_function_eV": 5.04}, "fit": "8 cells of Fe(110) on 1 of IrP₃(110), with [1-1-2] along [1-1-1], in 45.5 Å² and 112 atoms; the film is strained by −0.7% and −0.7% in the plane and +0.8% along its normal", "values": {"electron_barrier_eV": 0.98, "hole_barrier_eV": -0.29, "work_of_separation_J_per_m2": 3.52, "shortest_distance_across_A": 2.16, "interface_dipole_eV": 0.69}, "standard_errors": {"electron_barrier_eV": 0.29, "hole_barrier_eV": 0.29, "interface_dipole_eV": 0.29}, "definitions": {"electron_barrier_eV": "The substrate's conduction edge less the Fermi level.", "hole_barrier_eV": "The Fermi level less the substrate's valence edge.", "work_of_separation_J_per_m2": "The energy to part the interface into two relaxed slabs, with the film still strained.", "shortest_distance_across_A": "The shortest distance between an atom of the substrate and one of the film.", "interface_dipole_eV": "How far joining raises the film's levels against the substrate's, from where a common vacuum level puts them.", "standard_errors": "Rough allowances for tied endings, a field in a slab, charge in r²SCAN's bands or a semimetal's gap on the k-mesh. They aren't statistical, and leave out the method's own error."}, "search": ["the learned potential PET-MAD, with D3's dispersion, relaxed 32 placings, and has a work of separation of 4.39 J/m² for this one", "IrP₃ ends, before relaxing and in one cell of its face, in Ir, P₂ at 0.8 Å, P at 1.2 Å, P₂ at 2.0 Å (the cut goes through a plane of Ir₂, and leaves it partly filled, with Ir)", "the potential has no spin, and was given Cr in place of Fe", "in the search, ferromagnetic Fe kept its bulk's structure throughout"], "other_endings": [], "bonding": "shortest distance across 2.16 Å (Fe–P, the film's atom first); contacts within 1.17 times their covalent radii and 0.7 Å of both atoms' shortest: Fe–P 26.4 per nm² at 2.16–2.72 Å, Fe–Ir 8.8 per nm² at 2.54–2.86 Å", "structure": {"cell_A": [[6.945, 0.0, 0.0], [-2.315, 6.548, 0.0], [0.0, 0.0, 48.0]], "symbols": "Ir P P P P P P Ir Ir P P P P P P Ir Ir P P P P P P Ir Ir P P P P P P Ir Ir P P P P P P Ir Ir P P P P P P Ir Ir P P P P P P Ir Ir P P P P P P Ir Fe Fe Fe Fe Fe Fe Fe Fe Fe Fe Fe Fe Fe Fe Fe Fe Fe Fe Fe Fe Fe Fe Fe Fe Fe Fe Fe Fe Fe Fe Fe Fe Fe Fe Fe Fe Fe Fe Fe Fe Fe Fe Fe Fe Fe Fe Fe Fe", "substrate_atoms": 64, "positions_from_the_learned_potential_A": [[3.53, 0.06, 7.19], [2.43, 1.9, 7.73], [4.02, 3.4, 7.81], [0.11, 4.9, 8.12], [4.7, 0.25, 9.01], [5.78, 2.18, 9.0], [-1.26, 5.83, 9.66], [3.53, 4.89, 9.76], [1.16, 1.66, 9.72], [1.38, 3.98, 9.8], [4.55, 3.04, 10.67], [3.26, 1.21, 10.62], [0.05, 4.88, 11.36], [0.03, 1.42, 11.78], [3.32, 6.04, 11.79], [-1.16, 3.27, 12.6], [3.47, -0.0, 12.6], [4.6, 5.14, 13.38], [1.32, 0.5, 13.38], [4.6, 1.66, 13.82], [0.03, 3.52, 14.61], [1.32, 5.34, 14.61], [3.31, 2.57, 15.39], [1.16, 1.64, 15.43], [3.47, 4.91, 15.43], [5.95, 0.7, 15.47], [-0.03, 6.3, 16.26], [-1.32, 4.48, 16.26], [4.66, 1.62, 17.05], [2.35, 4.68, 17.48], [1.0, 2.78, 17.48], [3.47, -0.0, 18.27], [-1.16, 3.27, 18.27], [2.28, 1.86, 19.06], [3.63, 3.77, 19.06], [-0.03, 4.93, 19.49], [4.66, 0.25, 20.28], [5.95, 2.07, 20.28], [-1.32, 5.84, 21.06], [3.47, 4.91, 21.1], [1.16, 1.64, 21.1], [1.32, 3.98, 21.14], [4.6, 3.02, 21.93], [3.31, 1.2, 21.93], [0.03, 4.89, 22.72], [0.03, 1.41, 23.15], [3.31, 6.05, 23.15], [-1.15, 3.27, 23.91], [3.47, 0.02, 23.97], [4.6, 5.12, 24.69], [1.34, 0.5, 24.73], [4.55, 1.69, 25.18], [0.16, 3.54, 25.8], [1.36, 5.39, 26.05], [3.22, 2.63, 26.74], [1.14, 1.65, 26.73], [3.55, 4.96, 26.75], [5.96, 0.76, 26.67], [-0.04, 6.17, 27.81], [-1.2, 4.26, 27.43], [3.83, 1.66, 28.8], [3.57, 5.65, 28.96], [1.37, 2.74, 28.94], [6.04, 2.14, 28.55], [1.44, 2.88, 40.81], [2.59, 2.07, 38.77], [1.44, 2.88, 36.74], [2.59, 2.07, 34.71], [1.44, 2.88, 32.67], [2.59, 2.07, 30.64], [1.44, 5.34, 40.81], [2.59, 4.52, 38.77], [1.44, 5.34, 36.74], [2.59, 4.52, 34.71], [1.44, 5.34, 32.67], [2.59, 4.52, 30.64], [6.07, 2.07, 40.81], [0.28, 1.25, 38.77], [6.07, 2.07, 36.74], [0.28, 1.25, 34.71], [6.07, 2.07, 32.67], [0.28, 1.25, 30.64], [-0.88, 4.52, 40.81], [0.28, 3.7, 38.77], [-0.88, 4.52, 36.74], [0.28, 3.7, 34.71], [-0.88, 4.52, 32.67], [0.28, 3.7, 30.64], [1.44, 0.43, 40.81], [0.28, 6.16, 38.77], [1.44, 0.43, 36.74], [0.28, 6.16, 34.71], [1.44, 0.43, 32.67], [0.28, 6.16, 30.64], [3.75, 1.25, 40.81], [4.91, 0.43, 38.77], [3.75, 1.25, 36.74], [4.91, 0.43, 34.71], [3.75, 1.25, 32.67], [4.91, 0.43, 30.64], [3.75, 3.7, 40.81], [4.91, 2.88, 38.77], [3.75, 3.7, 36.74], [4.91, 2.88, 34.71], [3.75, 3.7, 32.67], [4.91, 2.88, 30.64], [3.75, 6.16, 40.81], [4.91, 5.34, 38.77], [3.75, 6.16, 36.74], [4.91, 5.34, 34.71], [3.75, 6.16, 32.67], [4.91, 5.34, 30.64]], "relaxed_positions_A": [[3.53, 0.06, 7.19], [2.43, 1.9, 7.73], [4.02, 3.4, 7.81], [0.11, 4.9, 8.12], [4.7, 0.25, 9.01], [5.78, 2.18, 9.0], [-1.26, 5.83, 9.66], [3.53, 4.89, 9.76], [1.16, 1.66, 9.72], [1.38, 3.98, 9.8], [4.55, 3.04, 10.67], [3.26, 1.21, 10.62], [0.05, 4.88, 11.36], [0.03, 1.42, 11.78], [3.32, 6.04, 11.79], [-1.16, 3.27, 12.6], [3.47, 0.0, 12.6], [4.6, 5.14, 13.38], [1.32, 0.5, 13.38], [4.6, 1.66, 13.82], [0.03, 3.52, 14.61], [1.32, 5.34, 14.61], [3.31, 2.57, 15.39], [1.16, 1.64, 15.43], [3.47, 4.91, 15.43], [5.95, 0.7, 15.47], [-0.03, 6.3, 16.26], [-1.32, 4.48, 16.26], [4.66, 1.62, 17.05], [2.35, 4.68, 17.48], [1.0, 2.78, 17.48], [3.47, 0.0, 18.27], [-1.16, 3.27, 18.27], [2.28, 1.86, 19.06], [3.63, 3.77, 19.06], [-0.03, 4.93, 19.49], [4.66, 0.25, 20.28], [5.95, 2.07, 20.28], [-1.32, 5.84, 21.06], [3.47, 4.91, 21.1], [1.16, 1.64, 21.1], [1.32, 3.98, 21.14], [4.6, 3.02, 21.93], [3.31, 1.2, 21.93], [0.03, 4.89, 22.72], [0.03, 1.41, 23.15], [3.31, 6.05, 23.15], [-1.15, 3.28, 23.91], [3.47, 0.01, 23.96], [4.6, 5.12, 24.72], [1.32, 0.49, 24.74], [4.54, 1.7, 25.19], [0.16, 3.53, 25.81], [1.38, 5.37, 26.03], [3.2, 2.64, 26.79], [1.13, 1.64, 26.72], [3.56, 4.97, 26.78], [5.95, 0.76, 26.7], [-0.08, 6.15, 27.71], [-1.2, 4.22, 27.42], [3.84, 1.71, 28.84], [3.67, 5.77, 29.03], [1.32, 2.78, 29.0], [6.05, 2.14, 28.55], [1.45, 2.89, 40.73], [2.61, 2.08, 38.7], [1.45, 2.89, 36.66], [2.61, 2.07, 34.63], [1.45, 2.88, 32.62], [2.61, 2.1, 30.6], [1.45, 5.35, 40.73], [2.61, 4.53, 38.7], [1.45, 5.35, 36.66], [2.6, 4.53, 34.64], [1.42, 5.36, 32.56], [2.53, 4.5, 30.55], [6.08, 2.08, 40.73], [0.29, 1.26, 38.7], [6.08, 2.08, 36.66], [0.29, 1.25, 34.63], [6.09, 2.07, 32.61], [0.33, 1.16, 30.6], [-0.87, 4.53, 40.73], [0.29, 3.71, 38.7], [-0.87, 4.53, 36.66], [0.29, 3.71, 34.65], [-0.87, 4.52, 32.65], [0.19, 3.77, 30.64], [1.45, 0.44, 40.73], [0.29, 6.17, 38.7], [1.45, 0.44, 36.66], [0.29, 6.17, 34.62], [1.48, 0.42, 32.58], [0.33, 6.22, 30.18], [3.76, 1.26, 40.73], [4.92, 0.44, 38.7], [3.76, 1.26, 36.66], [4.92, 0.44, 34.63], [3.77, 1.26, 32.58], [4.92, 0.44, 30.56], [3.76, 3.71, 40.73], [4.92, 2.89, 38.7], [3.76, 3.71, 36.66], [4.92, 2.89, 34.65], [3.75, 3.72, 32.65], [4.87, 2.94, 30.66], [3.76, 6.17, 40.73], [4.92, 5.35, 38.7], [3.76, 6.17, 36.66], [4.92, 5.35, 34.64], [3.75, 6.17, 32.62], [5.02, 5.31, 30.68]], "largest_force_eV_per_A": 0.074}, "notes_on_the_results": {"warnings": ["Alone, the slab of IrP₃ has states deep in its gap, as a face that isn't fully reconstructed does. Its bare levels, the dipole and the work may therefore be far from a real surface's, and so may the line-up where the crystals hardly bond.", "The Fermi level has reached r²SCAN's own valence band, whose carriers hold it back, so the barriers are less sure. The edges are read just behind the relaxed atoms.", "A negative barrier's size isn't reliable, since the edges were corrected after the charge had settled, and the k-mesh misses the band's extremum. It means that there is little or no barrier, and that the other is about the gap.", "The joined cell has rearranged, moving an atom of P in IrP₃ by 1.7 Å, and another search could end elsewhere."]}, "run_times": ["structure search with the learned potential PET-MAD and D3 (112 atoms): 235 s on 16 vCPUs (AMD EPYC).", "r²SCAN+rVV10 potentials and edges of a bulk crystal in our DFT code (16 atoms): 5 s on 16 vCPUs (AMD EPYC).", "HSE06 band edges of a bulk crystal in our DFT code (16 atoms): 12 s on 16 vCPUs (AMD EPYC).", "r²SCAN+rVV10 relaxation of a slab in our DFT code, 3 runs (48 to 112 atoms): 182 to 2,288 s each on 16 vCPUs (AMD EPYC, Intel Xeon).", "r²SCAN+rVV10 single point of a slab in our DFT code (112 atoms): 477 s on 60 vCPUs (AMD EPYC).", "r²SCAN+rVV10 single point of a slab in our DFT code, 2 runs (48 to 64 atoms): 71 to 180 s each on 16 vCPUs (AMD EPYC)."]}